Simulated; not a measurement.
{"material": "P-4m2 Ga₂AsP(100) [zincblende (110)] on F-43m YNiBi(110)", "family": "junctions of semiconductors and insulators", "design": {"substrate": "YNiBi", "film": "Ga2AsP", "fit": 1}, "method": "One abrupt interface between two stoichiometric slabs in vacuum, at 0 K, with the film strained to the substrate. Indices are on the axes of each space group's standard setting. Each crystal was relaxed beforehand in r²SCAN+rVV10 in VASP. The learned potential PET-MAD ranked its faces and endings, and with D3 chose the arrangement, and but for magnetic metals and some other magnets set the film's thinning and inner displacements and each slab's far face, which DFT holds as they are. r²SCAN+rVV10 in our DFT code (PAW, 480 eV, dipole correction) relaxed up to 6 Å on each side of the interface, and the same atoms of each slab alone, for up to three pairs of endings. The values are those of the pair with the highest work of separation less the cost of its two cuts, which is the potential's less what the bare slabs gain in DFT. Band edges are those of the unstrained bulk crystals in HSE06, plus any spin–orbit shift from r²SCAN in VASP, lined up by the atoms' potentials in each slab's middle, and followed to the interface along any field there.", "check_against_measurements": {"summary": "The valence offsets were compared with published measurements on 103 pairs, whatever face was measured, and the conduction offsets on 40, many of them derived from measured gaps. They were 0.91 and 0.93 eV off (root mean square). Half of the valence offsets were within 0.38 eV, but 19 missed by over 1 eV, and the worst by 3.9 eV. Sorted afterwards, those with a face that is said to be made neutral by a partly filled plane, or with a warning of a field, did no better than predicting no change, and those with a gap of over 6 eV were about 1.2 eV off. The work and the dipole are unchecked. About a fifth of the library was added after this comparison: most of its magnets, ordered alloys and semimetals, every crystal of over 24 atoms, and those with Pr, Nd or a noble gas.", "properties": {"valence offset": {"bar": "missed, with a mean error in a change of 0.92 eV, against a bar of 0.35 and 1.76 for predicting no change", "least_change_taken_as_resolved": "0.95 eV"}, "conduction offset": {"bar": "missed, with a mean error in a change of 0.70 eV, against a bar of 0.35 and 1.42 for predicting no change", "least_change_taken_as_resolved": "0.95 eV"}}}, "known_limit": "Our DFT code often warns that a k-mesh, which is shifted off Γ, lacks the crystal's symmetry. For 107 bulk crystals with that warning, the HSE06 gaps were within 0.1 eV of VASP's. Its effect on the slabs is untested.", "warnings": ["Spin–orbit coupling may close or invert YNiBi's gap, which these edges don't allow for, so they may be out by a few tenths of an eV.", "Under this face, Ga₂AsP's ordered cell has planes with unlike shares of As and P, where a random alloy's are alike. So its bare levels and the values belong to this ordering and ending, and needn't be the alloy's.", "Ga₂AsP is a small ordered cell, which stands for a crystal whose mixed atoms are usually disordered. Its gap and band edges may differ from a random one's by a few tenths of an eV.", "Nothing tests how far the two crystals would react in time, or whether this interface could be grown. Other faces, endings or oxygen contents can give very different values."], "substrate": {"formula": "YNiBi", "space_group": "F-43m", "lattice_lengths_A": [6.427, 6.427, 6.427], "face": "(110)", "cells_in_the_ending": 1, "outer_planes_before_relaxing": "YNiBi, YNiBi at 2.3 Å", "on_the_relaxed_bare_face": "each element's outermost atom lies at a depth of 0.0 Å for Bi, 0.2 Å for Y and 0.4 Å for Ni", "hse06_gap_eV": 0.22, "r2scan_rvv10_gap_without_spin_orbit_coupling_eV": 0.3, "spin_orbit_coupling_included": true, "bare_ionisation_energy_eV": 3.66, "bare_electron_affinity_eV": 3.45}, "film": {"formula": "Ga2AsP", "space_group": "P-4m2", "lattice_lengths_A": [3.912, 3.912, 5.561], "face": "(100)", "cells_in_the_ending": 1, "outer_planes_before_relaxing": "GaP, GaAs at 2.0 Å", "on_the_relaxed_bare_face": "each element's outermost atom lies at a depth of 0.0 Å for P, 0.5 Å for Ga and 2.1 Å for As", "note": "The lattice lengths are the unstrained crystal's, and the bare levels the strained film's.", "hse06_gap_eV": 1.76, "r2scan_rvv10_gap_without_spin_orbit_coupling_eV": 1.45, "spin_orbit_coupling_included": true, "bare_ionisation_energy_eV": 5.4, "bare_electron_affinity_eV": 3.64}, "fit": "4 cells of Ga₂AsP(100) on 3 of YNiBi(110), with [010] along [1-1-2], in 87.6 Å² and 186 atoms; the film is strained by +0.6% and +0.1% in the plane and +0.0% along its normal", "values": {"valence_offset_eV": -0.72, "conduction_offset_eV": 0.82, "work_of_separation_J_per_m2": 1.44, "shortest_distance_across_A": 2.27, "interface_dipole_eV": 1.02, "alignment": "straddling (type I), with the lower conduction edge in YNiBi and the higher valence edge in YNiBi"}, "standard_errors": {}, "definitions": {"valence_offset_eV": "The film's valence edge less the substrate's.", "conduction_offset_eV": "The film's conduction edge less the substrate's.", "work_of_separation_J_per_m2": "The energy to part the interface into two relaxed slabs, with the film still strained.", "shortest_distance_across_A": "The shortest distance between an atom of the substrate and one of the film.", "interface_dipole_eV": "How far joining raises the film's levels against the substrate's, from where a common vacuum level puts them."}, "search": ["the learned potential PET-MAD, with D3's dispersion, relaxed 64 placings of 2 pairs of endings, and has a work of separation of 1.35 J/m² for this one", "YNiBi ends, before relaxing and in one cell of its face, in YNiBi, YNiBi at 2.3 Å", "Ga₂AsP ends, before relaxing and in one cell of its face, in GaP, GaAs at 2.0 Å", "Ga₂AsP's indices are on its ordered cell's axes, and its (100) is the (110) face of its parent zincblende"], "other_endings": ["in the same DFT with Ga₂AsP ending in GaAs, GaP at 2.0 Å, which ranks 0.15 J/m² behind: valence offset −0.77 eV, conduction offset +0.77 eV, dipole +0.97 eV and work of separation 1.29 J/m², with a bare ionisation energy of 5.40 eV for Ga₂AsP and Ga–Ni nearest across (its joined cell's furthest atom, of As, moved 0.51 Å)"], "bonding": "shortest distance across 2.27 Å (P–Ni, the film's atom first); contacts within 1.17 times their covalent radii and 0.7 Å of both atoms' shortest: P–Ni 2.3 per nm² at 2.27–2.34 Å, Ga–Ni 2.3 per nm² at 2.35–2.38 Å, P–Y 4.6 per nm² at 2.71–3.04 Å, P–Bi 1.1 per nm² at 2.84 Å, Ga–Bi 3.4 per nm² at 2.97–3.02 Å, Ga–Y 3.4 per nm² at 2.99–3.09 Å", "structure": {"cell_A": [[4.545, 6.427, 0.0], [-9.09, 6.427, 0.0], [0.0, 0.0, 57.6]], "symbols": "Y Ni Bi Y Ni Bi Y Ni Bi Y Ni Bi Y Ni Bi Y Ni Bi Y Ni Bi Y Ni Bi Y Ni Bi Y Ni Bi Y Ni Bi Y Ni Bi Y Ni Bi Y Ni Bi Y Ni Bi Y Ni Bi Y Ni Bi Y Ni Bi Y Ni Bi Y Ni Bi Y Ni Bi Y Ni Bi Y Ni Bi Y Ni Bi Y Ni Bi Y Ni Bi Y Ni Bi Y Ni Bi Y Ni Bi Y Ni Bi Ga As Ga P Ga As Ga P Ga As Ga P Ga As Ga P Ga As Ga P Ga As Ga P Ga As Ga P Ga As Ga P Ga As Ga P Ga As Ga P Ga As Ga P Ga As Ga P Ga As Ga P Ga As Ga P Ga As Ga P Ga As Ga P Ga As Ga P Ga As Ga P Ga As Ga P Ga As Ga P Ga As Ga P Ga As Ga P Ga As Ga P Ga As Ga P", "substrate_atoms": 90, "positions_from_the_learned_potential_A": [[-2.28, 9.63, 6.68], [-4.55, 7.96, 6.83], [-2.27, 6.47, 6.5], [-4.55, 6.43, 8.89], [-2.27, 11.25, 8.88], [-4.55, 9.66, 8.91], [-2.27, 9.64, 11.19], [-4.54, 8.03, 11.19], [-2.27, 6.43, 11.19], [-4.54, 6.43, 13.46], [-2.27, 11.25, 13.46], [-4.54, 9.64, 13.46], [-2.27, 9.64, 15.73], [-4.54, 8.03, 15.73], [-2.27, 6.43, 15.73], [-4.54, 6.43, 18.01], [-2.27, 11.25, 18.01], [-4.54, 9.64, 18.01], [-2.27, 9.64, 20.28], [-4.54, 8.03, 20.28], [-2.27, 6.43, 20.28], [-4.59, 6.43, 22.58], [-2.27, 11.24, 22.61], [-4.51, 9.64, 22.56], [-2.26, 9.69, 24.94], [-4.54, 8.05, 24.86], [-2.28, 6.45, 24.74], [-4.11, 6.6, 27.33], [-6.8, 5.01, 27.36], [-4.78, 9.81, 27.07], [-6.82, 9.63, 6.68], [-0.0, 1.53, 6.83], [-6.82, 6.47, 6.5], [-4.55, 12.85, 8.89], [2.27, 4.82, 8.88], [-0.0, 3.23, 8.91], [-6.82, 9.64, 11.19], [0.0, 1.61, 11.19], [-6.82, 6.43, 11.19], [0.0, 0.0, 13.46], [2.27, 4.82, 13.46], [0.0, 3.21, 13.46], [2.27, 3.21, 15.73], [0.0, 1.61, 15.73], [-6.82, 6.43, 15.73], [0.0, 0.0, 18.01], [2.27, 4.82, 18.01], [0.0, 3.21, 18.01], [2.27, 3.21, 20.28], [0.0, 1.61, 20.28], [-6.82, 6.43, 20.28], [-9.06, 6.41, 22.59], [2.3, 4.83, 22.52], [0.0, 3.19, 22.54], [-6.8, 9.62, 24.72], [0.0, 1.49, 24.91], [-6.79, 6.43, 25.05], [-0.2, 0.15, 27.45], [2.15, 4.93, 27.14], [0.03, 3.32, 26.81], [-2.28, 3.21, 6.68], [-0.0, 7.96, 6.83], [2.27, 6.47, 6.5], [-0.0, 6.43, 8.89], [-2.27, 4.82, 8.88], [-4.55, 3.23, 8.91], [-2.27, 3.21, 11.19], [-0.0, 8.03, 11.19], [2.27, 6.43, 11.19], [0.0, 6.43, 13.46], [-2.27, 4.82, 13.46], [-4.54, 3.21, 13.46], [-2.27, 3.21, 15.73], [-0.0, 8.03, 15.73], [2.27, 6.43, 15.73], [0.0, 6.43, 18.01], [-2.27, 4.82, 18.01], [0.0, 9.64, 18.01], [-2.27, 3.21, 20.28], [-0.0, 8.03, 20.28], [2.27, 6.43, 20.28], [0.02, 6.42, 22.53], [-2.29, 4.84, 22.5], [-0.03, 9.65, 22.53], [-2.3, 3.19, 24.71], [-0.01, 8.08, 24.76], [2.27, 6.42, 24.86], [-0.13, 6.56, 27.02], [-2.18, 4.82, 26.94], [-4.4, 3.28, 27.1], [2.68, 4.56, 50.37], [0.23, 8.7, 51.1], [1.27, 7.96, 48.98], [1.23, 5.58, 48.84], [2.35, 4.78, 46.89], [0.12, 8.77, 46.94], [1.26, 7.96, 44.96], [1.23, 5.58, 44.96], [2.34, 4.81, 43.01], [0.1, 8.8, 43.01], [1.26, 7.96, 41.05], [1.23, 5.58, 41.05], [2.34, 4.81, 39.09], [0.1, 8.8, 39.1], [1.26, 7.96, 37.14], [1.23, 5.58, 37.14], [2.34, 4.81, 35.18], [0.1, 8.8, 35.18], [1.29, 7.99, 33.24], [1.21, 5.62, 33.22], [2.26, 4.96, 31.21], [0.12, 8.82, 31.28], [1.32, 8.12, 29.29], [1.35, 5.69, 29.12], [-1.87, 7.77, 50.37], [-4.32, 11.91, 51.1], [-3.28, 11.17, 48.98], [-3.32, 8.79, 48.84], [-2.2, 8.0, 46.89], [-4.43, 11.98, 46.94], [-3.28, 11.17, 44.96], [-3.32, 8.79, 44.96], [-2.21, 8.02, 43.01], [-4.45, 12.02, 43.01], [-3.28, 11.17, 41.05], [-3.32, 8.79, 41.05], [-2.21, 8.02, 39.09], [-4.45, 12.02, 39.1], [-3.28, 11.17, 37.14], [-3.32, 8.79, 37.14], [-2.21, 8.02, 35.18], [-4.45, 12.02, 35.18], [-3.29, 11.19, 33.21], [-3.31, 8.81, 33.27], [-2.11, 7.87, 31.48], [-4.46, 11.96, 31.16], [-3.22, 10.75, 29.4], [-3.08, 8.4, 29.49], [0.4, 1.34, 50.37], [-2.04, 5.48, 51.1], [-1.01, 4.75, 48.98], [-1.04, 2.36, 48.84], [0.07, 1.57, 46.89], [-2.15, 5.56, 46.94], [-1.01, 4.74, 44.96], [-1.05, 2.36, 44.96], [0.07, 1.6, 43.01], [-2.17, 5.59, 43.01], [-1.01, 4.74, 41.05], [-1.05, 2.36, 41.05], [0.07, 1.6, 39.09], [-2.17, 5.59, 39.1], [-1.01, 4.74, 37.14], [-1.05, 2.36, 37.14], [0.07, 1.6, 35.18], [-2.17, 5.59, 35.18], [-0.98, 4.68, 33.27], [-1.01, 2.31, 33.22], [0.11, 1.56, 31.26], [-2.2, 5.48, 31.35], [-1.35, 4.87, 29.17], [-0.96, 2.39, 29.32], [-4.14, 4.56, 50.37], [-6.59, 8.7, 51.1], [-5.55, 7.96, 48.98], [-5.59, 5.58, 48.84], [-4.47, 4.78, 46.89], [-6.7, 8.77, 46.94], [-5.55, 7.96, 44.96], [-5.59, 5.58, 44.96], [-4.48, 4.81, 43.01], [-6.72, 8.8, 43.01], [-5.55, 7.96, 41.05], [-5.59, 5.58, 41.05], [-4.48, 4.81, 39.09], [-6.72, 8.8, 39.1], [-5.55, 7.96, 37.14], [-5.59, 5.58, 37.14], [-4.48, 4.81, 35.18], [-6.72, 8.8, 35.18], [-5.54, 8.0, 33.24], [-5.61, 5.61, 33.22], [-4.55, 4.82, 31.25], [-6.76, 8.95, 31.32], [-5.4, 8.05, 29.63], [-5.75, 5.72, 29.3]], "relaxed_positions_A": [[-2.28, 9.63, 6.68], [-4.55, 7.96, 6.83], [-2.27, 6.47, 6.5], [-4.55, 6.43, 8.89], [-2.27, 11.25, 8.88], [-4.55, 9.66, 8.91], [-2.27, 9.64, 11.19], [-4.54, 8.03, 11.19], [-2.27, 6.43, 11.19], [-4.54, 6.43, 13.46], [-2.27, 11.25, 13.46], [-4.54, 9.64, 13.46], [-2.27, 9.64, 15.73], [-4.54, 8.03, 15.73], [-2.27, 6.43, 15.73], [-4.54, 6.43, 18.01], [-2.27, 11.25, 18.01], [-4.54, 9.64, 18.01], [-2.27, 9.64, 20.28], [-4.54, 8.03, 20.28], [-2.27, 6.43, 20.28], [-4.59, 6.44, 22.58], [-2.28, 11.25, 22.61], [-4.51, 9.64, 22.56], [-2.26, 9.68, 24.95], [-4.53, 8.06, 24.87], [-2.28, 6.44, 24.73], [-4.1, 6.58, 27.32], [-6.77, 4.97, 27.36], [-4.86, 9.75, 27.08], [-6.82, 9.63, 6.68], [-0.0, 1.53, 6.83], [-6.82, 6.47, 6.5], [-4.55, 12.85, 8.89], [2.27, 4.82, 8.88], [-0.0, 3.23, 8.91], [-6.82, 9.64, 11.19], [0.0, 1.61, 11.19], [-6.82, 6.43, 11.19], [0.0, 0.0, 13.46], [2.27, 4.82, 13.46], [0.0, 3.21, 13.46], [2.27, 3.21, 15.73], [0.0, 1.61, 15.73], [-6.82, 6.43, 15.73], [0.0, 0.0, 18.01], [2.27, 4.82, 18.01], [0.0, 3.21, 18.01], [2.27, 3.21, 20.28], [0.0, 1.61, 20.28], [-6.82, 6.43, 20.28], [-9.07, 6.41, 22.59], [2.29, 4.82, 22.52], [-0.01, 3.2, 22.52], [-6.81, 9.6, 24.69], [-0.01, 1.53, 24.88], [-6.8, 6.43, 25.04], [-0.2, 0.1, 27.43], [2.12, 4.92, 27.11], [0.01, 3.33, 26.78], [-2.28, 3.21, 6.68], [-0.0, 7.96, 6.83], [2.27, 6.47, 6.5], [-0.0, 6.43, 8.89], [-2.27, 4.82, 8.88], [-4.55, 3.23, 8.91], [-2.27, 3.21, 11.19], [0.0, 8.03, 11.19], [2.27, 6.43, 11.19], [0.0, 6.43, 13.46], [-2.27, 4.82, 13.46], [-4.54, 3.21, 13.46], [-2.27, 3.21, 15.73], [0.0, 8.03, 15.73], [2.27, 6.43, 15.73], [0.0, 6.43, 18.01], [-2.27, 4.82, 18.01], [0.0, 9.64, 18.01], [-2.27, 3.21, 20.28], [0.0, 8.03, 20.28], [2.27, 6.43, 20.28], [0.01, 6.44, 22.53], [-2.28, 4.83, 22.5], [-0.04, 9.66, 22.53], [-2.32, 3.17, 24.7], [-0.03, 8.09, 24.76], [2.26, 6.41, 24.84], [-0.11, 6.58, 27.02], [-2.16, 4.83, 26.91], [-4.39, 3.29, 27.09], [2.69, 4.56, 50.37], [0.25, 8.7, 51.1], [1.28, 7.97, 48.98], [1.25, 5.58, 48.84], [2.37, 4.79, 46.89], [0.14, 8.78, 46.95], [1.28, 7.96, 44.96], [1.25, 5.58, 44.96], [2.36, 4.82, 43.01], [0.12, 8.81, 43.01], [1.28, 7.96, 41.05], [1.25, 5.58, 41.05], [2.36, 4.82, 39.1], [0.12, 8.81, 39.1], [1.28, 7.96, 37.14], [1.25, 5.58, 37.14], [2.36, 4.82, 35.18], [0.12, 8.81, 35.19], [1.32, 8.0, 33.24], [1.23, 5.63, 33.23], [2.26, 4.97, 31.21], [0.15, 8.83, 31.29], [1.33, 8.09, 29.28], [1.34, 5.66, 29.12], [-1.85, 7.78, 50.37], [-4.3, 11.92, 51.1], [-3.26, 11.18, 48.98], [-3.3, 8.8, 48.84], [-2.18, 8.0, 46.89], [-4.41, 11.99, 46.95], [-3.26, 11.18, 44.96], [-3.3, 8.8, 44.96], [-2.19, 8.03, 43.01], [-4.43, 12.02, 43.01], [-3.26, 11.18, 41.05], [-3.3, 8.8, 41.05], [-2.19, 8.03, 39.1], [-4.43, 12.02, 39.1], [-3.26, 11.18, 37.14], [-3.3, 8.8, 37.14], [-2.19, 8.03, 35.18], [-4.43, 12.02, 35.19], [-3.27, 11.19, 33.2], [-3.28, 8.81, 33.27], [-2.08, 7.88, 31.47], [-4.45, 11.96, 31.16], [-3.2, 10.76, 29.39], [-3.04, 8.41, 29.47], [0.42, 1.35, 50.37], [-2.02, 5.49, 51.1], [-0.99, 4.75, 48.98], [-1.03, 2.37, 48.84], [0.09, 1.58, 46.89], [-2.13, 5.56, 46.95], [-0.99, 4.75, 44.96], [-1.03, 2.37, 44.96], [0.09, 1.6, 43.01], [-2.15, 5.59, 43.01], [-0.99, 4.75, 41.05], [-1.03, 2.37, 41.05], [0.09, 1.6, 39.1], [-2.15, 5.59, 39.1], [-0.99, 4.75, 37.14], [-1.03, 2.37, 37.14], [0.09, 1.6, 35.18], [-2.15, 5.59, 35.19], [-0.97, 4.68, 33.26], [-0.98, 2.31, 33.22], [0.12, 1.56, 31.22], [-2.18, 5.48, 31.35], [-1.34, 4.88, 29.14], [-0.95, 2.39, 29.28], [-4.12, 4.56, 50.37], [-6.57, 8.7, 51.1], [-5.53, 7.97, 48.98], [-5.57, 5.58, 48.84], [-4.45, 4.79, 46.89], [-6.68, 8.78, 46.95], [-5.54, 7.96, 44.96], [-5.57, 5.58, 44.96], [-4.46, 4.82, 43.01], [-6.7, 8.81, 43.01], [-5.54, 7.96, 41.05], [-5.57, 5.58, 41.05], [-4.46, 4.82, 39.1], [-6.7, 8.81, 39.1], [-5.54, 7.96, 37.14], [-5.57, 5.58, 37.14], [-4.46, 4.82, 35.18], [-6.7, 8.81, 35.19], [-5.52, 8.0, 33.22], [-5.59, 5.61, 33.22], [-4.54, 4.85, 31.23], [-6.75, 8.96, 31.3], [-5.38, 8.13, 29.56], [-5.75, 5.75, 29.31]], "largest_force_eV_per_A": 0.016}, "run_times": ["structure search with the learned potential PET-MAD and D3 (186 atoms): 359 s on 16 vCPUs (AMD EPYC).", "r²SCAN+rVV10 potentials and edges of a bulk crystal in our DFT code, 2 runs (3 to 4 atoms): 7 to 10 s each on 16 vCPUs (AMD EPYC, Intel Xeon).", "HSE06 band edges of a bulk crystal in our DFT code, 2 runs (3 to 4 atoms): 6 to 12 s each on 16 vCPUs (AMD EPYC).", "r²SCAN+rVV10 relaxation of a slab in our DFT code, 5 runs (90 to 186 atoms): 99 to 888 s each on 16 vCPUs (AMD EPYC, Intel Xeon).", "r²SCAN+rVV10 single point of a slab in our DFT code, 5 runs (90 to 186 atoms): 59 to 435 s each on 16 vCPUs (AMD EPYC)."]}